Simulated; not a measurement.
{"series": "The ideal strength of B20 crystals in tension along [1 0 0]", "what_changes": "the crystal", "about": "These values are gathered from the members' own records, and the series may have further members that aren't given here. A pair of members is compared in the methods that have both. The methods disagree on it if two put it in opposite orders, each by more than any stated margin, and it's otherwise too close to tell if one is within that margin. Signs are counted likewise. A percentage is null where the mean size is within the margin. Agreement between methods doesn't show that they're right.", "quantities": [{"quantity": "the peak stress, in GPa", "methods_and_checks": ["The ideal strength is the first peak of the true stress against the engineering strain, along a path that keeps the cell's periodicity and the symmetry that the load leaves. It is an upper bound for a crystal with no defects, and real ones usually fail far below it. Each functional followed its own path in VASP 6.6.1 (a patched build). On the cases calculated so far, the main method missed its check against published measurements, most of them taken from abstracts or at second hand: the limit in tension should be at least the strength of the best whiskers, nanowires and sheets, and was 2.4 times that at the median of 31 axes. But it was over 10% below in 5, mostly fcc metals along [1 1 0], whose measurements are themselves doubtful. Over all, the order was right in 84% of the pairs whose measurements differ by over 30%."], "members": [{"member": "B20 CoSi", "r2SCAN": 24.7, "PBEsol": 25.4, "RPBE": 21.3}, {"member": "B20 RhSi", "r2SCAN": 7.69, "PBEsol": 8.56, "RPBE": 5.61}], "agreement": {"margin": 0.2, "all methods": {"on_each_member's_sign": {"agree": 2, "disagree": 0}, "on_each_pair's_order": {"agree": 1, "disagree": 0}}, "PBEsol against r2SCAN": {"on_each_member's_sign": {"agree": 2, "disagree": 0}, "on_each_pair's_order": {"agree": 1, "disagree": 0}, "mean_difference": 0.785, "mean_absolute_difference_as_percent_of_the_mean_size": 4.8, "mean_absolute_difference_in_changes_between_members_as_percent_of_their_mean_size": 1.0}, "RPBE against r2SCAN": {"on_each_member's_sign": {"agree": 2, "disagree": 0}, "on_each_pair's_order": {"agree": 1, "disagree": 0}, "mean_difference": -2.74, "mean_absolute_difference_as_percent_of_the_mean_size": 16.9, "mean_absolute_difference_in_changes_between_members_as_percent_of_their_mean_size": 7.8}}}, {"quantity": "the strain at the peak, in per cent", "methods_and_checks": ["The ideal strength is the first peak of the true stress against the engineering strain, along a path that keeps the cell's periodicity and the symmetry that the load leaves. It is an upper bound for a crystal with no defects, and real ones usually fail far below it. Each functional followed its own path in VASP 6.6.1 (a patched build). On the cases calculated so far, the main method missed its check against published measurements, most of them taken from abstracts or at second hand: the limit in tension should be at least the strength of the best whiskers, nanowires and sheets, and was 2.4 times that at the median of 31 axes. But it was over 10% below in 5, mostly fcc metals along [1 1 0], whose measurements are themselves doubtful. Over all, the order was right in 84% of the pairs whose measurements differ by over 30%."], "members": [{"member": "B20 CoSi", "r2SCAN": 25.0, "PBEsol": 25.0, "RPBE": 25.0}, {"member": "B20 RhSi", "r2SCAN": 5.4, "PBEsol": 6.2, "RPBE": 5.0}], "agreement": {"margin": 2.0, "all methods": {"on_each_member's_sign": {"agree": 2, "disagree": 0}, "on_each_pair's_order": {"agree": 1, "disagree": 0}}, "PBEsol against r2SCAN": {"on_each_member's_sign": {"agree": 2, "disagree": 0}, "on_each_pair's_order": {"agree": 1, "disagree": 0}, "mean_difference": 0.4, "mean_absolute_difference_as_percent_of_the_mean_size": 2.6, "mean_absolute_difference_in_changes_between_members_as_percent_of_their_mean_size": 4.1}, "RPBE against r2SCAN": {"on_each_member's_sign": {"agree": 2, "disagree": 0}, "on_each_pair's_order": {"agree": 1, "disagree": 0}, "mean_difference": -0.2, "mean_absolute_difference_as_percent_of_the_mean_size": 1.3, "mean_absolute_difference_in_changes_between_members_as_percent_of_their_mean_size": 2.0}}}]}